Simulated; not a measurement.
{"series": "Single impacts of Ar at 25 eV on bare Al(100), along the normal", "what_changes": "the aim", "about": "These values are gathered from the members' own records, and the series may have further members that aren't given here. A pair of members is compared in the methods that have both. The methods disagree on it if two put it in opposite orders, each by more than any stated margin, and it's otherwise too close to tell if one is within that margin. Signs are counted likewise. A percentage is null where the mean size is within the margin. Agreement between methods doesn't show that they're right.", "quantities": [{"quantity": "the share of its energy that the projectile takes away, in %", "methods_and_checks": ["Each value is from one trajectory of a neutral atom into a slab at rest, by Born–Oppenheimer dynamics in VASP in the functional that is named. In r²SCAN this method passed our check against measured scattering and trapping of noble gases on Pt and W, which doesn't test damage or sputtering. The periodic cells are small, which can change what leaves and the damage. Such cells were tested against much larger ones with Ar, on a learned potential. Where either cell lost an atom off its top, both lost as many in about 70%. The counts of broken bonds differed by 28% of their mean. Bonds are judged by distance."], "members": [{"member": "a point 0.1 Å from the highest Al atom", "note": "In r²SCAN: The Ar is reflected, and keeps 1.47 eV (5.9% of its energy). Nothing else leaves within 346 fs. Once relaxed, atoms of the slab that have moved by over 1 Å: 3 Al (the deepest began 2.1 Å beneath the host's top), of which 1 took a like atom's place. The furthest move is 3.03 Å. Bonds between its remaining atoms that are broken: 11 Al–Al. New ones: 7 Al–Al (2.77 to 2.87 Å).", "r²SCAN": 5.9}, {"member": "point 1 of an evenly scattered sequence", "note": "In r²SCAN: The Ar is reflected, and keeps 1.33 eV (5.3% of its energy). Nothing else leaves within 346 fs. Once relaxed, atoms of the slab that have moved by over 1 Å: 2 Al (the deepest began level with the host's top). The furthest move is 2.76 Å. Bonds between its remaining atoms that are broken: 9 Al–Al. New ones: 3 Al–Al (2.57 to 2.87 Å).", "r²SCAN": 5.3}]}, {"quantity": "the projectile's greatest depth beneath the host's highest atom, in Å", "methods_and_checks": ["Each value is from one trajectory of a neutral atom into a slab at rest, by Born–Oppenheimer dynamics in VASP in the functional that is named. In r²SCAN this method passed our check against measured scattering and trapping of noble gases on Pt and W, which doesn't test damage or sputtering."], "members": [{"member": "a point 0.1 Å from the highest Al atom", "r²SCAN": -0.41}, {"member": "point 1 of an evenly scattered sequence", "r²SCAN": 0.73}]}, {"quantity": "the greatest kinetic energy of any of the slab's atoms, in eV", "methods_and_checks": ["Each value is from one trajectory of a neutral atom into a slab at rest, by Born–Oppenheimer dynamics in VASP in the functional that is named. In r²SCAN this method passed our check against measured scattering and trapping of noble gases on Pt and W, which doesn't test damage or sputtering."], "members": [{"member": "a point 0.1 Å from the highest Al atom", "r²SCAN": 18.41}, {"member": "point 1 of an evenly scattered sequence", "r²SCAN": 8.47}]}, {"quantity": "the potential energy at the step with the greatest force on the projectile, in eV", "methods_and_checks": ["Single points in VASP on structures from one r²SCAN trajectory for each member, counted from the slab at rest and the projectile far away. All the methods share those structures, and what an impact leaves is partly chance, so their agreement doesn't make a jump between members a trend. No such energy has been checked against a measurement."], "members": [{"member": "a point 0.1 Å from the highest Al atom", "r²SCAN": 11.01, "r²SCAN+rVV10": 10.87, "PBEsol": 10.72, "RPBE": 11.61}, {"member": "point 1 of an evenly scattered sequence", "r²SCAN": 8.89, "r²SCAN+rVV10": 8.75, "PBEsol": 8.48, "RPBE": 9.46}], "agreement": {"margin": 0.2, "all methods": {"on_each_member's_sign": {"agree": 2, "disagree": 0}, "on_each_pair's_order": {"agree": 1, "disagree": 0}}, "r²SCAN+rVV10 against r²SCAN": {"on_each_member's_sign": {"agree": 2, "disagree": 0}, "on_each_pair's_order": {"agree": 1, "disagree": 0}, "mean_difference": -0.14, "mean_absolute_difference_as_percent_of_the_mean_size": 1.4, "mean_absolute_difference_in_changes_between_members_as_percent_of_their_mean_size": 0.0}, "PBEsol against r²SCAN": {"on_each_member's_sign": {"agree": 2, "disagree": 0}, "on_each_pair's_order": {"agree": 1, "disagree": 0}, "mean_difference": -0.35, "mean_absolute_difference_as_percent_of_the_mean_size": 3.5, "mean_absolute_difference_in_changes_between_members_as_percent_of_their_mean_size": 5.7}, "RPBE against r²SCAN": {"on_each_member's_sign": {"agree": 2, "disagree": 0}, "on_each_pair's_order": {"agree": 1, "disagree": 0}, "mean_difference": 0.585, "mean_absolute_difference_as_percent_of_the_mean_size": 5.9, "mean_absolute_difference_in_changes_between_members_as_percent_of_their_mean_size": 1.4}}}, {"quantity": "the lasting energy of the relaxed slab and of all that left it, in eV", "methods_and_checks": ["Single points in VASP on structures from one r²SCAN trajectory for each member, counted from the slab at rest and the projectile far away. All the methods share those structures, and what an impact leaves is partly chance, so their agreement doesn't make a jump between members a trend. No such energy has been checked against a measurement. The periodic cells are small, which can change what leaves and the damage. Such cells were tested against much larger ones with Ar, on a learned potential. Where either cell lost an atom off its top, both lost as many in about 70%. The counts of broken bonds differed by 28% of their mean. Bonds are judged by distance."], "members": [{"member": "a point 0.1 Å from the highest Al atom", "note": "One k-point couples the damage to its periodic images, so each method's value includes +0.18 eV, by which a shifted 2×2 mesh changes r²SCAN's on the same structures.", "r²SCAN": 1.04, "r²SCAN+rVV10": 1.06, "PBEsol": 1.19, "RPBE": 1.2}, {"member": "point 1 of an evenly scattered sequence", "note": "One k-point couples the damage to its periodic images, so each method's value includes +0.20 eV, by which a shifted 2×2 mesh changes r²SCAN's on the same structures.", "r²SCAN": 1.06, "r²SCAN+rVV10": 1.09, "PBEsol": 1.32, "RPBE": 1.37}], "agreement": {"margin": 0.3, "all methods": {"on_each_member's_sign": {"agree": 2, "disagree": 0}, "on_each_pair's_order": {"agree": 0, "disagree": 0, "too_close_to_tell": 1}}, "r²SCAN+rVV10 against r²SCAN": {"on_each_member's_sign": {"agree": 2, "disagree": 0}, "on_each_pair's_order": {"agree": 0, "disagree": 0, "too_close_to_tell": 1}, "mean_difference": 0.025, "mean_absolute_difference_as_percent_of_the_mean_size": 2.4, "mean_absolute_difference_in_changes_between_members_as_percent_of_their_mean_size": null}, "PBEsol against r²SCAN": {"on_each_member's_sign": {"agree": 2, "disagree": 0}, "on_each_pair's_order": {"agree": 0, "disagree": 0, "too_close_to_tell": 1}, "mean_difference": 0.205, "mean_absolute_difference_as_percent_of_the_mean_size": 19.5, "mean_absolute_difference_in_changes_between_members_as_percent_of_their_mean_size": null}, "RPBE against r²SCAN": {"on_each_member's_sign": {"agree": 2, "disagree": 0}, "on_each_pair's_order": {"agree": 0, "disagree": 0, "too_close_to_tell": 1}, "mean_difference": 0.235, "mean_absolute_difference_as_percent_of_the_mean_size": 22.4, "mean_absolute_difference_in_changes_between_members_as_percent_of_their_mean_size": null}}}]}